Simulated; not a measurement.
{"property": "how strain changes a point defect's energies", "host": "monoclinic HfO2", "formula": "HfO2", "defect": "an interstitial H paired with an interstitial H", "symbol": "H_i–H_i", "method": "Plane-wave PAW DFT, in a supercell of 144 sites with one k-point away from Γ, Gaussian smearing of 0.01 eV and no symmetry, at 0 K and without vibrations, dispersion or spin–orbit coupling. Each charge starts from its own lowest site, structure and spin, which a search of many sites, rebonded shapes and random moves had found in r²SCAN and HSE06, without strain and with an older build. HSE06 relaxed the atoms to 0.005 eV/Å without strain, and to 0.01 at each strain of the series. DD-r²SCAN and r²SCAN each moved the atoms again, without strain. Each method has its own lattice and elastic constants, and its cutoff's middle is 510 eV in HSE06, 570 eV in DD-r²SCAN and 570 eV in r²SCAN. DD-r²SCAN is a dielectric-dependent global hybrid on r²SCAN, whose 22.0% of exact exchange is the inverse of r²SCAN's optical permittivity. Each relaxed cell was searched for lower electronic states. A strained one starts from the unstrained structure and magnetic order, so another form may come lower under strain. Dipoles come from the stress less the perfect supercell's, averaged over the defect's own symmetry. Charged formation energies have Kumagai and Oba's correction, with r²SCAN's static permittivity and its slope in the strain. Their dipoles take the band edge's own slope, in place of the program's estimated offset.", "known_error": "Against measurements, and as a share of their mean size, HSE06 missed the volumes of 12 dopants in Si, Ge, GaAs and diamond by 20% on average, the pressure shifts of 16 levels in Si, Ge, GaAs and InP by 19%, and the traceless dipoles of 6 defects in Si and diamond by 26%, with every clear sign right. Most of those levels' shifts are largely the band's own. No other host was checked, and so no oxide or nitride.", "definitions": "Strain and stress are positive in tension. The conventional cell's a lies along x and its b in the plane of x and y, and tensors are listed as xx, yy, zz, yz, xz and xy. The elastic dipole is minus the formation energy's slope in the strain, with the atoms' chemical potentials fixed. The relaxation volume is that energy's slope in the pressure, where 1 Å³ is 6.24 meV/GPa. It's the crystal's change of volume at a fixed number of sites. An atom's listed neighbours are only its nearest, and may leave out bonds that are over about a tenth longer. A charged defect's values depend on where its electrons go, and have the Fermi level tied to the valence band's top unless they name the conduction band. Where a strain splits either edge, dipoles and slopes take its mean, while the series takes the highest valence state and the lowest conduction one. Under biaxial strain the crystal is a film on the named plane with a free face, and under uniaxial stress a bar along the named direction with free sides, both by linear elasticity. The values hold only for the printed form and its copies under the host's symmetry. Any form on an unlike site or along an unlike bond wasn't strained, though it can lie close in energy and have slopes of the other sign.", "notes": ["At the charge +2: In the search this pair lay above its separated parts at every Fermi level, so it isn't bound, and would last only while they can't move.", "By the search it can also take the charge -2, at which it wasn't strained.", "At a biaxial strain of +2% in HSE06, the charge 0 may have changed its form, as an atom moved 0.41 Å."], "host_crystal": {"space_group": "P2_1/c", "a_b_c_Å": {"HSE06": [5.127, 5.174, 5.302], "DD-r²SCAN": [5.102, 5.164, 5.274], "r²SCAN": [5.113, 5.182, 5.295]}, "β_in_HSE06_degrees": 99.6, "volume_per_atom_Å3": {"HSE06": 11.56, "DD-r²SCAN": 11.42, "r²SCAN": 11.53}, "bulk_modulus_GPa": {"HSE06": 209, "DD-r²SCAN": 202, "r²SCAN": 195}, "elastic_constants_in_HSE06_GPa": {"C11": 358, "C12": 180, "C13": 107, "C15": 45, "C22": 421, "C23": 174, "C25": -9, "C33": 305, "C35": 2, "C44": 97, "C46": -11, "C55": 101, "C66": 141}, "band_gap_eV": {"HSE06": 5.72, "DD-r²SCAN": 6.59, "r²SCAN": 4.59}, "gap_under_pressure_meV_per_GPa": {"HSE06": 0.4, "DD-r²SCAN": 7.8, "r²SCAN": 5.4}, "dipole_to_add_per_unit_charge_for_the_conduction_band_in_HSE06_eV": [0.9, 1.7, -2.1, 0.0, -2.7, 0.0]}, "states": [{"charge": 2, "net_spin_μB": 0, "structure_in_HSE06": {"point_group_within_0.1_Å": "-1", "in_words": "One H lies between the sites, with 1 O at 0.97 Å. A second has the same distances.", "nearest_atoms_Å": ["H 0.50 -0.06 1.17", "H -0.48 0.02 -1.22", "O -0.10 -0.74 -1.69", "O 0.12 0.70 1.65"]}, "Bader_charges_and_volumes_in_HSE06": "H +0.60 e and 1.6 Å³; H +0.60 e and 1.6 Å³; the perfect host's Hf +2.77 e and 9.8 Å³; the perfect host's O -1.39 e and 12.5 Å³", "elastic_dipole_eV": {"HSE06": [0.3, 9.2, 2.9, -1.8, 1.2, 5.2], "DD-r²SCAN": [-1.3, 9.4, -0.1, -1.7, 1.8, 5.4], "r²SCAN": [-0.6, 9.2, 0.5, -1.6, 1.6, 5.2]}, "relaxation_volume_Å3": {"HSE06": 1.9, "DD-r²SCAN": -0.4, "r²SCAN": 0.2}, "relaxation_volume_with_the_Fermi_level_at_the_conduction_band_Å3": {"HSE06": 2.0, "DD-r²SCAN": 2.1, "r²SCAN": 1.9}, "slopes_of_the_formation_energy": {"meV_per_%_of_biaxial_strain": {"(0 0 1)": {"HSE06": -64, "DD-r²SCAN": -77, "r²SCAN": -75}}, "meV_per_%_of_strain_under_uniaxial_stress": {"[1 0 0]": {"HSE06": 41, "DD-r²SCAN": 60, "r²SCAN": 51}}}}, {"charge": 0, "net_spin_μB": 0, "structure_in_HSE06": {"point_group_within_0.1_Å": "1", "in_words": "One H lies between the sites, with 1 H at 0.74 Å, 2 O at 1.92 to 1.96 Å, 1 Hf at 2.09 Å and 2 O at 2.22 to 2.33 Å. One H lies between the sites, with 1 H at 0.74 Å, 2 O at 1.86 to 1.99 Å, 1 Hf at 2.03 Å and 1 Hf at 2.47 Å.", "nearest_atoms_Å": ["H 0.09 -0.36 0.06", "H -0.12 0.34 -0.03", "O -0.04 1.92 -1.02", "O -1.10 -1.70 0.71", "O 1.81 -1.25 -0.26", "O -0.62 1.05 1.76", "Hf 1.09 0.27 -1.67", "O -0.62 -0.86 -1.98", "Hf 0.65 2.48 0.96"]}, "Bader_charges_and_volumes_in_HSE06": "H +0.03 e and 3.1 Å³; H -0.04 e and 3.4 Å³", "elastic_dipole_eV": {"HSE06": [3.6, 7.1, 3.6, 0.1, -0.2, -1.0], "DD-r²SCAN": [3.8, 7.0, 4.7, 0.2, -0.3, -1.0], "r²SCAN": [3.9, 6.9, 4.6, 0.3, -0.2, -1.0]}, "relaxation_volume_Å3": {"HSE06": 3.1, "DD-r²SCAN": 3.6, "r²SCAN": 3.7}, "slopes_of_the_formation_energy": {"meV_per_%_of_biaxial_strain": {"(0 0 1)": {"HSE06": -74, "DD-r²SCAN": -64, "r²SCAN": -64}}, "meV_per_%_of_strain_under_uniaxial_stress": {"[1 0 0]": {"HSE06": -5, "DD-r²SCAN": -8, "r²SCAN": -8}}}}], "levels": [{"transition": "(+2/0)", "above_the_valence_band_eV": {"HSE06": 3.46, "DD-r²SCAN": 3.89, "r²SCAN": 2.62}, "growth_of_its_distance_from_the_valence_band_meV_per_GPa": {"HSE06": 4, "DD-r²SCAN": 13, "r²SCAN": 11}, "growth_of_its_distance_from_the_conduction_band_meV_per_GPa": {"HSE06": -4, "DD-r²SCAN": -5, "r²SCAN": -5}}], "agreement_of_the_methods": "Each of the defect's volumes and slopes has 3 methods. Of the 9 that aren't close to zero, they differ on the sign of 1 (the volume of the charge +2), and their range is a median 31% of the largest size. They agree on the order of the charges' volumes.", "series_in_HSE06": {"hydrostatic_pressure": {"volume_change_%": [-1.5, 0.0, 1.5], "pressure_GPa": [3.05, 0.0, -3.16], "band_gap_eV": [5.732, 5.718, 5.723], "charge_+2": {"change_in_formation_energy_meV": [12, 0, -59], "the_same_at_the_conduction_band_meV": [39, 0, -49], "mean_distance_from_H_to_its_1_nearest_O_Å": [0.972, 0.973, 0.974]}, "charge_0": {"change_in_formation_energy_meV": [67, 0, -58], "mean_distance_from_H_to_its_1_nearest_H_Å": [0.742, 0.742, 0.743]}, "(+2/0)_above_the_valence_band_eV": [3.489, 3.461, 3.462]}, "biaxial_strain_on_(0 0 1)": {"strain_%": [-2.0, -1.0, 0.0, 1.0, 2.0], "stress_GPa": [-8.91, -4.41, 0.0, 4.24, 8.28], "volume_change_per_unit_strain": 1.08, "band_gap_eV": [5.882, 5.782, 5.718, 5.67, 5.63], "rise_of_the_valence_top_beyond_its_mean_slope_meV": [-37, -8, 0, -7, -28], "charge_+2": {"change_in_formation_energy_meV": [92, 56, 0, -72, -161], "the_same_at_the_conduction_band_meV": [419, 183, 0, -169, -337], "mean_distance_from_H_to_its_1_nearest_O_Å": [0.975, 0.974, 0.973, 0.972, 0.972]}, "charge_0": {"change_in_formation_energy_meV": [167, 78, 0, -72, -142], "mean_distance_from_H_to_its_1_nearest_H_Å": [0.743, 0.743, 0.742, 0.743, 0.744]}, "(+2/0)_above_the_valence_band_eV": [3.499, 3.472, 3.461, 3.461, 3.47]}, "uniaxial_stress_along_[1 0 0]": {"strain_%": [-1.0, 0.0, 1.0], "stress_GPa": [-2.48, 0.0, 2.59], "volume_change_per_unit_strain": 0.49, "band_gap_eV": [5.737, 5.718, 5.7], "charge_+2": {"change_in_formation_energy_meV": [-47, 0, 34], "the_same_at_the_conduction_band_meV": [-9, 0, -3], "mean_distance_from_H_to_its_1_nearest_O_Å": [0.972, 0.973, 0.974]}, "charge_0": {"change_in_formation_energy_meV": [3, 0, -6], "mean_distance_from_H_to_its_1_nearest_H_Å": [0.744, 0.742, 0.741]}, "(+2/0)_above_the_valence_band_eV": [3.486, 3.461, 3.441]}}, "run_times": ["HSE06 relaxation and search for lower states of the perfect supercell, in the DFT code (144 atoms): 42 s on one H200.", "HSE06 relaxation and search for lower states, in the DFT code, 2 runs (146 atoms): 41 to 45 s each on one H200.", "HSE06 relaxations and searches for lower states under strain of the perfect supercell, in the DFT code, 2 runs (144 atoms): 76 to 92 s each on one H200.", "HSE06 relaxations and searches for lower states under strain of the perfect supercell, in the DFT code (144 atoms): 138 s on one H100.", "HSE06 relaxations and searches for lower states under strain, in the DFT code (146 atoms): 279 s on one H100.", "HSE06 relaxations and searches for lower states under strain, in the DFT code (146 atoms): 316 s on one H200.", "DD-r²SCAN relaxation and search for lower states of the perfect supercell, in the DFT code (144 atoms): 56 s on one H200.", "DD-r²SCAN relaxation and search for lower states, in the DFT code (146 atoms): 66 s on one H200.", "DD-r²SCAN relaxation and search for lower states, in the DFT code (146 atoms): 65 s on one H100.", "r²SCAN relaxation and search for lower states of the perfect supercell, in the DFT code (144 atoms): 178 s on 16 vCPUs (AMD EPYC).", "r²SCAN relaxation and search for lower states, in the DFT code, 2 runs (146 atoms): 121 to 132 s each on 16 vCPUs (AMD EPYC)."]}